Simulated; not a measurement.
{"formula": "NiAuAs2", "space_group": "P-3m1", "property": "plasma frequency and Fermi velocity", "method": {"name": "r²SCAN", "program": "The DFT code and BoltzTraP2 26.3.1", "known_error": "In our tests on 28 metals, its plasma frequencies missed the measured ones by 13% in the median and were mostly too high, most of all in the magnets Fe and FeSn, at 1.7 and 2.6 times the measured."}, "notes": ["BoltzTraP2 interpolated the bands from 375 irreducible k-points. The sums over the Fermi surface are at 300 K, without spin–orbit coupling. The plasma frequency is Drude's, unscreened. All electrons are taken to have one mean free path λ, which isn't calculated. Correlations that make electrons heavier are left out."], "values": {"plasma_frequency_eV": 5.76, "rms_fermi_velocity_1e5_m_per_s": 7.64, "resistivity_times_mean_free_path_1e-16_ohm_m2": 11.8, "lowest_plasma_frequency_eV": 4.75, "highest_plasma_frequency_eV": 6.21, "resistivity_times_mean_free_path_along_best_axis_1e-16_ohm_m2": 10.3, "resistivity_times_mean_free_path_along_worst_axis_1e-16_ohm_m2": 16.2}, "structure": {"cell": {"a": 3.842, "c": 5.323}, "sites": [["Ni", "1a", 0, 0, 0], ["Au", "1b", 0, 0, 0.5], ["As", "2d", "1/3", "2/3", 0.1915]], "relaxed_in": "r²SCAN", "starting_structure": "a guess, made by putting other elements into a structure that a learned potential had relaxed, and scaling its cell"}, "ground_state": {"method": "r²SCAN", "program": "dft", "energy_above_hull_meV_per_atom": 129, "magnetic_order": "none"}, "notes_on_the_results": {"notes": ["The plasma frequency is 6.21 eV in the ab plane and 4.75 along c, with a root mean square of 5.76. On their own k-mesh, these sums have 0.37 states per eV and atom at the Fermi level.", "The resistivity times λ is 10.3 × 10⁻¹⁶ Ω m² in the ab plane and 16.2 along c, with a harmonic mean of 11.8."]}, "run_times": {"this_property": ["r²SCAN single point with band energies, 3 runs (4 atoms, 800 k-points): from 10 s (bands at 131 k-points) to 12 s (bands at 320 k-points) on 4 vCPUs (AMD EPYC), summing to 33 s.", "BoltzTraP2, band interpolation and Boltzmann transport, 2 runs (4 atoms, 4 bands): 8 s (375 irreducible k-points) and 10 s (131 irreducible k-points) on 4 vCPUs (AMD EPYC).", "Together these used 3.4 vCPU-minutes."]}}